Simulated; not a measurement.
{"series": "Pairs of an interstitial O with a defect on a site of Si in β-Si3N4, at the charge -2", "what_changes": "the partner", "about": "These values are gathered from the members' own records, and the series may have further members that aren't given here. A pair of members is compared in the methods that have both. The methods disagree on it if two put it in opposite orders, each by more than any stated margin, and it's otherwise too close to tell if one is within that margin. Signs are counted likewise. A percentage is null where the mean size is within the margin. Agreement between methods doesn't show that they're right.", "quantities": [{"quantity": "the relaxation volume with the Fermi level tied to the valence band's edge, in Å³", "methods_and_checks": ["Plane-wave PAW DFT, from supercells' stresses, with each method on its own lattice. Against measurements, and as a share of their mean size, HSE06 missed the volumes of 12 dopants in Si, Ge, GaAs and diamond by 20% on average, the pressure shifts of 16 levels in Si, Ge, GaAs and InP by 19%, and the traceless dipoles of 6 defects in Si and diamond by 26%, with every clear sign right. Most of those levels' shifts are largely the band's own. No other host was checked, and so no oxide or nitride."], "members": [{"member": "C on a site of Si", "HSE06": 3.3, "DD-r²SCAN": 3.2, "r²SCAN": 3.3}, {"member": "Hf on a site of Si", "HSE06": 14.8, "DD-r²SCAN": 14.7, "r²SCAN": 15.0}, {"member": "Mg on a site of Si", "HSE06": 11.2, "DD-r²SCAN": 10.9, "r²SCAN": 11.2}], "agreement": {"margin": 0.7, "all methods": {"on_each_member's_sign": {"agree": 3, "disagree": 0}, "on_each_pair's_order": {"agree": 3, "disagree": 0}}, "DD-r²SCAN against HSE06": {"on_each_member's_sign": {"agree": 3, "disagree": 0}, "on_each_pair's_order": {"agree": 3, "disagree": 0}, "mean_difference": -0.167, "mean_absolute_difference_as_percent_of_the_mean_size": 1.7, "mean_absolute_difference_in_changes_between_members_as_percent_of_their_mean_size": 1.7}, "r²SCAN against HSE06": {"on_each_member's_sign": {"agree": 3, "disagree": 0}, "on_each_pair's_order": {"agree": 3, "disagree": 0}, "mean_difference": 0.0667, "mean_absolute_difference_as_percent_of_the_mean_size": 0.7, "mean_absolute_difference_in_changes_between_members_as_percent_of_their_mean_size": 1.7}}}]}